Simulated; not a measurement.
{"series": "Adsorption of the hydrides of Si, P, S and Cl on amorphous Ta₂O₅ with 4.7 OH per nm²", "what_changes": "the element", "about": "These values are gathered from the members' own records, and the series may have further members that aren't given here. A pair of members is compared in the methods that have both. The methods disagree on it if two put it in opposite orders, each by more than any stated margin, and it's otherwise too close to tell if one is within that margin. Signs are counted likewise. A percentage is null where the mean size is within the margin. Agreement between methods doesn't show that they're right.", "quantities": [{"quantity": "adsorption energy, in eV", "methods_and_checks": ["Plane-wave PAW DFT, with one adsorbate in a periodic slab's cell. A learned potential proposed the poses, r²SCAN+rVV10 relaxed the best, and the other functionals took its lowest structure, which they relaxed again on metals and left as it was elsewhere, so another form may be lower in them. Each value is for the lowest structure found in which the adsorbate stays whole, counted from the clean slab and the free adsorbate, and is negative for binding. A member that reacted in every start, or in effect in its lowest structure, is missing. Reactions weren't searched for and no barrier was calculated, so a member with no remark on a lower product may be only metastable too. Members can also differ in their cell, as each one's coverage shows, and unlike surfaces in their slab's thickness and in how fully they're ended."], "members": [{"member": "SiH4", "note": "0.8 per nm²; H partly bonded to the surface's Ta at 2.60 Å, reaching below the outermost atoms; counted from a metastable form of the clean slab; its class is unchecked against measurements", "r²SCAN+rVV10": -0.38, "rev-vdW-DF2": -0.33, "RPBE-D3": -0.38, "HSE06-D3": -0.51, "ωB97M-V": -0.44}, {"member": "PH3", "note": "0.8 per nm²; P bonded to the surface's Ta at 2.87 Å, reaching below the outermost atoms; counted from a metastable form of the clean slab; its class is unchecked against measurements", "r²SCAN+rVV10": -0.57, "rev-vdW-DF2": -0.51, "RPBE-D3": -0.53, "HSE06-D3": -0.7, "ωB97M-V": -0.57}, {"member": "H2S", "note": "0.8 per nm²; S bonded to the surface's Ta at 2.95 Å, reaching below the outermost atoms; counted from a metastable form of the clean slab; its class is unchecked against measurements", "r²SCAN+rVV10": -0.61, "rev-vdW-DF2": -0.54, "RPBE-D3": -0.52, "HSE06-D3": -0.68, "ωB97M-V": -0.6}, {"member": "HCl", "note": "0.8 per nm²; hydrogen-bonded, reaching below the outermost atoms; counted from a metastable form of the clean slab; the search also met a lower product of a reaction, at -1.37 eV in r²SCAN+rVV10; its class is unchecked against measurements", "r²SCAN+rVV10": -0.48, "rev-vdW-DF2": -0.44, "RPBE-D3": -0.51, "HSE06-D3": -0.53, "ωB97M-V": -0.45}], "agreement": {"margin": 0.05, "all methods": {"on_each_member's_sign": {"agree": 4, "disagree": 0}, "on_each_pair's_order": {"agree": 2, "disagree": 0, "too_close_to_tell": 4}}, "rev-vdW-DF2 against r²SCAN+rVV10": {"on_each_member's_sign": {"agree": 4, "disagree": 0}, "on_each_pair's_order": {"agree": 5, "disagree": 0, "too_close_to_tell": 1}, "mean_difference": 0.055, "mean_absolute_difference_as_percent_of_the_mean_size": 10.8, "mean_absolute_difference_in_changes_between_members_as_percent_of_their_mean_size": 12.8}, "RPBE-D3 against r²SCAN+rVV10": {"on_each_member's_sign": {"agree": 4, "disagree": 0}, "on_each_pair's_order": {"agree": 3, "disagree": 0, "too_close_to_tell": 3}, "mean_difference": 0.025, "mean_absolute_difference_as_percent_of_the_mean_size": 7.8, "mean_absolute_difference_in_changes_between_members_as_percent_of_their_mean_size": 51.3}, "HSE06-D3 against r²SCAN+rVV10": {"on_each_member's_sign": {"agree": 4, "disagree": 0}, "on_each_pair's_order": {"agree": 4, "disagree": 0, "too_close_to_tell": 2}, "mean_difference": -0.095, "mean_absolute_difference_as_percent_of_the_mean_size": 18.6, "mean_absolute_difference_in_changes_between_members_as_percent_of_their_mean_size": 38.5}, "ωB97M-V against r²SCAN+rVV10": {"on_each_member's_sign": {"agree": 4, "disagree": 0}, "on_each_pair's_order": {"agree": 4, "disagree": 0, "too_close_to_tell": 2}, "mean_difference": -0.005, "mean_absolute_difference_as_percent_of_the_mean_size": 4.9, "mean_absolute_difference_in_changes_between_members_as_percent_of_their_mean_size": 35.9}}}]}